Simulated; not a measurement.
{"property": "how strain changes a point defect's energies", "host": "In0.5Ga0.5As ordered in (001) planes", "formula": "InGaAs2", "defect": "Nb on a site of Ga", "symbol": "Nb_Ga", "method": "Plane-wave PAW DFT, in a supercell of 256 sites with one k-point away from Γ, Gaussian smearing of 0.01 eV and no symmetry, at 0 K and without vibrations, dispersion or spin–orbit coupling. Each charge starts from its own lowest site, structure and spin, which a search of many sites, rebonded shapes and random moves had found in r²SCAN and HSE06, without strain. HSE06 relaxed the atoms to 0.005 eV/Å without strain, and to 0.01 at each strain of the series. DD-r²SCAN and r²SCAN each moved the atoms again, without strain. Each method has its own lattice and elastic constants, and its cutoff's middle is 390 eV in HSE06, 450 eV in DD-r²SCAN and 450 eV in r²SCAN. DD-r²SCAN is a dielectric-dependent global hybrid on r²SCAN, whose 8.0% of exact exchange is the inverse of r²SCAN's optical permittivity. Each relaxed cell was searched for lower electronic states, with an open shell's net spin held. A strained one starts from the unstrained structure and magnetic order, so another form may come lower under strain. Dipoles come from the stress less the perfect supercell's, averaged over the defect's own symmetry. Charged formation energies have Kumagai and Oba's correction, with r²SCAN's static permittivity and its slope in the strain. Their dipoles take the band edge's own slope, in place of the program's estimated offset.", "known_error": "Against measurements, and as a share of their mean size, HSE06 missed the volumes of 12 dopants in Si, Ge, GaAs and diamond by 20% on average, the pressure shifts of 16 levels in Si, Ge, GaAs and InP by 19%, and the traceless dipoles of 6 defects in Si and diamond by 26%, with every clear sign right. Most of those levels' shifts are largely the band's own. No other host was checked, and so no oxide or nitride.", "definitions": "Strain and stress are positive in tension. The conventional cell's a lies along x and its b in the plane of x and y, and tensors are listed as xx, yy, zz, yz, xz and xy. The elastic dipole is minus the formation energy's slope in the strain, with the atoms' chemical potentials fixed. The relaxation volume is that energy's slope in the pressure, where 1 Å³ is 6.24 meV/GPa. It's the crystal's change of volume at a fixed number of sites. An atom's listed neighbours are only its nearest, and may leave out bonds that are over about a tenth longer. This ordered cell's [1 0 0] is zinc blende's [1 1 0]. A charged defect's values depend on where its electrons go, and have the Fermi level tied to the valence band's top unless they name the conduction band. Where a strain splits either edge, dipoles and slopes take its mean, while the series takes the highest valence state and the lowest conduction one. Under biaxial strain the crystal is a film on the named plane with a free face, and under uniaxial stress a bar along the named direction with free sides, both by linear elasticity. The values hold only for the printed form and its copies under the host's symmetry. Any form on an unlike site or along an unlike bond wasn't strained, though it can lie close in energy and have slopes of the other sign.", "notes": [], "host_crystal": {"space_group": "P-4m2", "a_b_c_Å": {"HSE06": [4.16, 4.16, 5.926], "DD-r²SCAN": [4.144, 4.144, 5.91], "r²SCAN": [4.153, 4.153, 5.922]}, "volume_per_atom_Å3": {"HSE06": 25.64, "DD-r²SCAN": 25.38, "r²SCAN": 25.54}, "bulk_modulus_GPa": {"HSE06": 64, "DD-r²SCAN": 66, "r²SCAN": 64}, "elastic_constants_in_HSE06_GPa": {"C11": 119, "C12": 24, "C13": 47, "C33": 100, "C44": 47, "C66": 25}, "band_gap_eV": {"HSE06": 0.61, "DD-r²SCAN": 0.67, "r²SCAN": 0.3}, "gap_under_pressure_meV_per_GPa": {"HSE06": 103.9, "DD-r²SCAN": 99.5, "r²SCAN": 96.0}, "dipole_to_add_per_unit_charge_for_the_conduction_band_in_HSE06_eV": [5.9, 5.9, 8.3, 0.0, 0.0, 0.0]}, "states": [{"charge": 1, "net_spin_μB": 1, "structure_in_HSE06": {"point_group_within_0.04_Å": "-42m", "in_words": "One Nb has 4 As at 2.52 to 2.53 Å, and lies on a site of Ga, which in the perfect crystal has 4 neighbours at a mean 2.49 Å. The largest moments, in μB, are 0.87 on Nb.", "nearest_atoms_Å": ["Nb 0.00 0.00 0.00", "As 2.14 0.00 -1.35", "As 0.00 -2.14 1.35", "As -2.14 0.00 -1.35", "As 0.00 2.14 1.35"]}, "Bader_charges_and_volumes_in_HSE06": "Nb +1.37 e and 19.4 Å³; the perfect host's As -0.83 e and 31.3 Å³; the perfect host's Ga +0.83 e and 17.1 Å³; the perfect host's In +0.84 e and 22.9 Å³", "elastic_dipole_eV": {"HSE06": [4.5, 4.5, 0.4, 0.0, 0.0, 0.0], "DD-r²SCAN": [4.9, 4.9, 0.7, 0.0, 0.0, 0.0], "r²SCAN": [4.8, 4.8, 0.8, 0.0, 0.0, 0.0]}, "relaxation_volume_Å3": {"HSE06": 8.0, "DD-r²SCAN": 8.7, "r²SCAN": 8.8}, "relaxation_volume_with_the_Fermi_level_at_the_conduction_band_Å3": {"HSE06": 24.6, "DD-r²SCAN": 24.6, "r²SCAN": 24.2}, "slopes_of_the_formation_energy": {"meV_per_%_of_biaxial_strain": {"(0 0 1)": {"HSE06": -87, "DD-r²SCAN": -92, "r²SCAN": -88}}, "meV_per_%_of_strain_under_uniaxial_stress": {"[1 0 0]": {"HSE06": -42, "DD-r²SCAN": -45, "r²SCAN": -43}}}}, {"charge": 0, "net_spin_μB": 2, "structure_in_HSE06": {"point_group_within_0.04_Å": "-42m", "in_words": "One Nb has 4 As at 2.56 Å, and lies on a site of Ga, which in the perfect crystal has 4 neighbours at a mean 2.49 Å. The largest moments, in μB, are 1.58 on Nb.", "nearest_atoms_Å": ["Nb 0.00 0.00 0.00", "As 2.15 0.00 -1.39", "As 0.00 -2.15 1.39", "As -2.15 0.00 -1.39", "As 0.00 2.15 1.39"]}, "Bader_charges_and_volumes_in_HSE06": "Nb +1.25 e and 20.5 Å³", "elastic_dipole_eV": {"HSE06": [3.4, 3.4, 2.3, 0.0, 0.0, 0.0], "DD-r²SCAN": [3.7, 3.7, 2.6, 0.0, 0.0, 0.0], "r²SCAN": [3.5, 3.5, 2.5, 0.0, 0.0, 0.0]}, "relaxation_volume_Å3": {"HSE06": 7.6, "DD-r²SCAN": 8.2, "r²SCAN": 7.9}, "slopes_of_the_formation_energy": {"meV_per_%_of_biaxial_strain": {"(0 0 1)": {"HSE06": -46, "DD-r²SCAN": -50, "r²SCAN": -46}}, "meV_per_%_of_strain_under_uniaxial_stress": {"[1 0 0]": {"HSE06": -23, "DD-r²SCAN": -24, "r²SCAN": -23}}}}], "levels": [{"transition": "(+1/0)", "above_the_valence_band_eV": {"HSE06": 0.4, "DD-r²SCAN": 0.39, "r²SCAN": 0.3}, "growth_of_its_distance_from_the_valence_band_meV_per_GPa": {"HSE06": -2, "DD-r²SCAN": -3, "r²SCAN": -5}, "growth_of_its_distance_from_the_conduction_band_meV_per_GPa": {"HSE06": 106, "DD-r²SCAN": 103, "r²SCAN": 101}}], "agreement_of_the_methods": "Each of the defect's volumes and slopes has 3 methods. Of the 9 that aren't close to zero, they agree on every sign, and their range is a median 7% of the largest size. They agree on the order of the charges' volumes.", "series_in_HSE06": {"hydrostatic_pressure": {"volume_change_%": [-1.5, 0.0, 1.5], "pressure_GPa": [1.0, 0.0, -0.92], "band_gap_eV": [0.708, 0.608, 0.509], "charge_+1": {"change_in_formation_energy_meV": [49, 0, -46], "the_same_at_the_conduction_band_meV": [149, 0, -145], "mean_distance_from_Nb_to_its_4_nearest_As_Å": [2.517, 2.526, 2.534]}, "charge_0": {"change_in_formation_energy_meV": [47, 0, -44], "mean_distance_from_Nb_to_its_4_nearest_As_Å": [2.554, 2.564, 2.574]}, "(+1/0)_above_the_valence_band_eV": [0.399, 0.401, 0.403]}, "biaxial_strain_on_(0 0 1)": {"strain_%": [-2.0, -1.0, 0.0, 1.0, 2.0], "stress_GPa": [-2.12, -1.02, 0.0, 0.96, 1.85], "volume_change_per_unit_strain": 1.05, "band_gap_eV": [0.675, 0.645, 0.608, 0.566, 0.484], "rise_of_the_valence_top_beyond_its_mean_slope_meV": [7, 2, 0, 1, 41], "what_spin–orbit_coupling_would_add_to_that_rise_meV": [1, 0, 0, 0, -10], "charge_+1": {"change_in_formation_energy_meV": [176, 87, 0, -86, -134], "the_same_at_the_conduction_band_meV": [243, 124, 0, -128, -258], "mean_distance_from_Nb_to_its_4_nearest_As_Å": [2.51, 2.518, 2.526, 2.534, 2.541]}, "charge_0": {"change_in_formation_energy_meV": [91, 46, 0, -47, -92], "mean_distance_from_Nb_to_its_4_nearest_As_Å": [2.548, 2.556, 2.564, 2.573, 2.581]}, "(+1/0)_above_the_valence_band_eV": [0.316, 0.359, 0.401, 0.44, 0.442]}, "uniaxial_stress_along_[1 0 0]": {"strain_%": [-1.0, 0.0, 1.0], "stress_GPa": [-0.99, 0.0, 0.95], "volume_change_per_unit_strain": 0.52, "band_gap_eV": [0.587, 0.608, 0.552], "rise_of_the_valence_top_beyond_its_mean_slope_meV": [39, 0, 36], "what_spin–orbit_coupling_would_add_to_that_rise_meV": [-29, 0, -25], "charge_+1": {"change_in_formation_energy_meV": [80, 0, -8], "the_same_at_the_conduction_band_meV": [59, 0, -64], "mean_distance_from_Nb_to_its_4_nearest_As_Å": [2.522, 2.526, 2.53]}, "charge_0": {"change_in_formation_energy_meV": [22, 0, -23], "mean_distance_from_Nb_to_its_4_nearest_As_Å": [2.56, 2.564, 2.568]}, "(+1/0)_above_the_valence_band_eV": [0.342, 0.401, 0.385]}}, "run_times": ["HSE06 relaxation and search for lower states of the perfect supercell, in the DFT code (256 atoms): 104 s on one H200.", "HSE06 relaxation and search for lower states, in the DFT code, 2 runs (256 atoms): 109 to 170 s each on one H100.", "HSE06 relaxations and searches for lower states under strain of the perfect supercell, in the DFT code, 3 runs (256 atoms): 194 to 353 s each on one H200.", "HSE06 relaxations and searches for lower states under strain, in the DFT code, 2 runs (256 atoms): 808 to 1,065 s each on one H100.", "DD-r²SCAN relaxation and search for lower states of the perfect supercell, in the DFT code (256 atoms): 133 s on one H200.", "DD-r²SCAN relaxation and search for lower states, in the DFT code, 2 runs (256 atoms): 134 to 171 s each on one H100.", "r²SCAN relaxation and search for lower states of the perfect supercell, in the DFT code (256 atoms): 312 s on 32 vCPUs (AMD EPYC).", "r²SCAN relaxation and search for lower states, in the DFT code, 2 runs (256 atoms): 970 to 1,327 s each on 32 vCPUs (AMD EPYC 9755)."]}